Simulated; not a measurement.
{"property": "nucleation of a metal on a surface: a small cluster, flat against heaped", "metal": "Mg", "atoms": 3, "substrate": "bare ZrN(100)", "series": ["Mg clusters on bare ZrN(100), by the number of atoms", "Clusters of 3 atoms on bare ZrN(100), by the metal", "Clusters of 3 Mg atoms, by the substrate"], "slab": "The slab was cut from the bulk crystal, with 4 atomic layers. The lowest 2 are held at the bulk's places. Its cell has 104 atoms. ", "method": "Plane-wave PAW DFT, with a dipole correction, a 3×3 k-mesh and 0.15 eV of Gaussian smearing, from which the energies are extrapolated to none. r²SCAN+rVV10 (cutoff 510 eV) chose the structures. RPBE (510 eV) and PBEsol (510 eV) relaxed those again wherever they give a value, with no wider search. All are on r²SCAN+rVV10's lattice. In the DFT code each final energy had a search for lower electronic states with collinear spins, which doesn't try every magnetic order. There is no spin–orbit, zero-point or thermal term, and no vibrations were calculated. The free atom is in each method's lowest state, which needn't be the real atom's.", "search": "The learned potentials PET-MAD-S v1.6.0 and PET-OMat-S v1.0.0 (with D3) and a third one relaxed 370 random, grown and altered starts, and any that split or came within 4.3 Å of its periodic image was dropped. r²SCAN+rVV10 at 450 eV on a 2×2 k-mesh shifted off Γ began to relax 11 of their low structures, and went on with 4, of which 1 had the full settings. A potential also chose some of the relaxations' steps, but every structure here ends on DFT's own forces (at most 0.06 eV/Å, or 0.08 in the other relaxed methods).", "definitions": "A cluster is heaped if an atom sits on top of others, or stands over 1.2 Å above one and clearly further from the slab, so an upright one counts. Any other is called flat, and can be tilted, puckered or even three-dimensional. Either may be a saddle. One under which a bond of the slab has parted counts apart, as reacted. Reactions, alloying and defects weren't searched for. But for their difference, the energies are of the lower of flat and heaped, and a positive binding is a gain.", "known_errors": "This method missed our own marks against measurements. In r²SCAN+rVV10, dimers' binding on metals had a median error of 47% (0.09 eV; always guessing the measured median gives 34%), too strong in 6 of 14, with the right sign in 10 of 11 changes over 0.1 eV. Lone atoms' binding, nearly all on metals, had a median error of 26% (0.53 eV; always guessing the measured median gives 15%), too strong in 21 of 26, with the right sign in 48 of 62 changes over 0.1 eV. Whether the flat cluster of six is the lower gave the observed wetting in 50 of 59 pairs, and wrongly said 'wets' in 9 and 'does not wet' in 0, while guessing that metals alone are wetted gets 50. No nitride, silica or passivated face was among these. A search of twice the effort from another seed, on 25 random pairs of this sort, ended over 0.1 eV lower for 8 of 129 structures and as much higher for 1 (by at most 1.2 eV, or 11% of that one's binding against free atoms). It found 6 forms that the first hadn't, and missed 3. With a denser mesh (and a metal one layer thicker) or a wider sheet, the binding per atom of 12 clusters of four against free atoms moved by at most 0.09 eV (2%). Heaped less flat moved by at most 0.11 eV (10% of its mean size), but for one case whose new search missed the lowest heap, by 2.0 eV.", "doubts": ["Some of these results are doubtful; see the notes after them."], "energies_eV": {"binding per atom, against lone adatoms": {"r²SCAN+rVV10": 0.31, "RPBE": 0.29, "PBEsol": 0.32}, "binding of the last atom, against a lone adatom": {"r²SCAN+rVV10": 0.48, "RPBE": 0.45, "PBEsol": 0.52}, "energy per atom over the bulk metal": {"r²SCAN+rVV10": 0.23, "RPBE": 0.44, "PBEsol": 0.33}, "binding per atom, against free atoms": {"r²SCAN+rVV10": 1.59, "RPBE": 0.89, "PBEsol": 1.39}}, "agreement_on_the_sign": {"binding per atom, against lone adatoms": "all 3 methods agree"}, "forms_not_found": {"heaped": "Of the heaped structures that r²SCAN+rVV10 followed, 2 became flat."}, "structures_in_r²SCAN+rVV10": {"surface_cell_ang": [[11.67, 0.0], [0.0, 11.67]], "flat": {"shape": "a line", "raised_atoms": 0, "distances_between_neighbours_ang": [3.14, 3.14], "each_atom's_nearest_in_the_slab_ang": ["N 2.19", "N 2.19", "N 2.19"], "heights_over_the_clean_slab's_highest_atom_but_H_ang": [2.12, 2.1, 2.12], "largest_move_of_a_slab_atom_but_H_ang": 0.1, "atoms'_Hirshfeld_moments_muB": [0.0, 0.0, 0.0], "moment_of_the_cell_muB": 0.1, "work_function_eV": 3.51, "binding_within_the_cluster_lifted_off_and_frozen_eV": 0.26, "binding_of_that_frozen_cluster_to_the_slab_eV": 4.51, "distance_to_its_periodic_image_ang": 7.3, "atoms_from_its_middle_ang": ["Mg 1.75 2.61 0.01", "Mg 0.00 0.00 -0.01", "Mg -1.75 -2.61 0.01"], "nearest_slab_atoms_ang": ["N 0.00 0.00 -2.20", "N 1.77 2.66 -2.19", "N -1.77 -2.66 -2.19", "Zr 2.29 0.41 -2.18", "Zr -2.29 -0.41 -2.18", "Zr 0.50 -2.28 -2.18", "Zr -0.50 2.28 -2.18", "Zr 4.06 3.15 -2.16", "Zr -4.06 -3.15 -2.16", "Zr -1.35 -4.96 -2.17", "Zr 1.35 4.96 -2.17"]}}, "lone_adatom": {"binding_against_the_free_atom_eV": {"r²SCAN+rVV10": 1.28, "RPBE": 0.6, "PBEsol": 1.07}, "in_r²SCAN+rVV10": {"each_atom's_nearest_in_the_slab_ang": ["N 2.18"], "heights_over_the_clean_slab's_highest_atom_but_H_ang": [2.12], "largest_move_of_a_slab_atom_but_H_ang": 0.08, "bader_charge_e": 0.36, "atoms'_Hirshfeld_moments_muB": [0.0], "moment_of_the_cell_muB": 0.0, "work_function_eV": 3.01}}, "free_atom's_unpaired_electrons": {"r²SCAN+rVV10": 0.0, "RPBE": 0.0, "PBEsol": 0.0}, "bulk_metal_cohesive_energy_eV": {"r²SCAN+rVV10": 1.82, "RPBE": 1.33, "PBEsol": 1.72}, "clean_slab_in_r²SCAN+rVV10": {"work_function_eV": 2.29}, "other_runs": "Those of the lone adatom, the clean slab and the other references are in this pair's record of two atoms, and each smaller cluster's in its own.", "notes_on_the_results": {"doubts": ["The program questioned the state or energy of the flat cluster in r²SCAN+rVV10 (uncompensated_moments)."]}, "run_times": ["relaxations with a learned potential, and not DFT, 3 runs (107 atoms): 2 to 13 s each on one shared H100.", "search for a cluster's structures on the learned potential PET-MAD-S v1.6.0 (107 atoms): 644 s on 8 vCPUs (AMD EPYC).", "search for a cluster's structures on the learned potential PET-OMat-S v1.0.0 (107 atoms): 486 s on 8 vCPUs (AMD EPYC).", "r²SCAN+rVV10 points of a first look at a cluster, in the DFT code, 2 runs (107 atoms): 18 to 20 s each on one H100.", "r²SCAN+rVV10 points of a first look at a cluster (first steps chosen on PET-OMat-S v1.0.0, corrected to them), in the DFT code, 7 runs (107 atoms): 17 to 28 s each on one H100.", "r²SCAN+rVV10 points of a first look at a cluster (first steps chosen on PET-MAD-S v1.6.0, corrected to them), in the DFT code, 2 runs (107 atoms): 20 to 22 s each on one H100.", "r²SCAN+rVV10 points that relax a cluster (first steps chosen on PET-OMat-S v1.0.0, corrected to them), in the DFT code, 2 runs (107 atoms): 23 to 30 s each on one H100.", "r²SCAN+rVV10 points that relax a cluster, with the search for lower states (first steps chosen on PET-OMat-S v1.0.0, corrected to them), in the DFT code (107 atoms): 183 s on one H100.", "RPBE points that relax a cluster, with the search for lower states (first steps chosen on PET-OMat-S v1.0.0, corrected to them), in the DFT code (107 atoms): 54 s on one H100.", "PBEsol points that relax a cluster, with the search for lower states (first steps chosen on PET-OMat-S v1.0.0, corrected to them), in the DFT code (107 atoms): 34 s on one H100.", "r²SCAN+rVV10 single points of a cluster lifted off its slab, with the search for lower states, in the DFT code (3 atoms): 10 s on one H100."]}